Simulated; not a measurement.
{"title": "O dissolved in Ni, between its sites and at its vacancies", "series": ["Light impurities in Ni, at vacancies", "Light impurities in Ni, between the sites", "O in elemental metals, at vacancies", "O in elemental metals, between the sites"], "method": "Plane-wave PAW DFT in VASP 6.6.1, in a neutral periodic cell of the ideal crystal, of fixed size, with no spin–orbit coupling. The crystal is treated as wholly ferromagnetic, even above its Curie point, and RPBE leads since r²SCAN overstates such metals' magnetism. No other magnetic order was tried. The learned potentials PET-MAD-S 1.6 and PET-OMAD-S 1.0 proposed structures and shaped the optimiser's steps, and give none of the values. RPBE relaxed them with quicker settings: a coarse 2×2×2 k-mesh, a smearing of 0.2 eV, a cutoff of 400 eV, and softer PAW datasets, some with fewer semicore shells. Those also gave the guest's force constants, by central differences with the host held still. Its final energies are single points at 500 eV, with the recommended or harder datasets, on a 6×6×6 mesh in the coarse mesh's density (Harris's energy), extrapolated from a smearing of 0.1 eV to none. For those each structure was given any symmetry that it had within 0.1 Å, and stretched to those datasets' lattice, which was relaxed at 800 eV. r²SCAN and PBEsol gave single points at those structures on the coarse mesh, stretched to each one's own lattice, and take RPBE's correction for the mesh and its force constants. Each relaxed its own gases and elements.", "search": "Each potential relaxed the guest from starts all over the crystal and within 2.8 Å of each vacancy, and shook the lowest forms. RPBE screened the unlike low ones by single points, and relaxed the likeliest. A lower form can be missed, and the guest meets no other defect or guest. Twenty random cases were searched again, harder and from another seed but with the same potentials. They gave no lower interstitial, and one trap that was 0.04 eV lower. ", "definitions": "A solution energy is that of putting one guest atom in the crystal, in the lowest form found, and is positive where that costs energy. It's static unless it has the zero-point energies, of the guest and the gas alone. At a vacancy the guest may take the empty site or lie beside it, and the removed atom joins the host. A binding energy is that gained when an interstitial guest meets a vacancy that is already there. A solubility is the guests per host atom in equilibrium with 1 bar of each named gas, for an ideal gas and guests that don't meet. Above about −2 it only says how far the guest's activity must fall for the solution to be dilute, and any compound that the guest forms with the host would cap it. Values at a temperature count the guest's own harmonic vibrations and its equivalent places, but not the host's vibrations, expansion, melting or changes of phase, which can be worth a decade or two. A relaxation volume is the defect's swelling of the crystal at a fixed shape: the rise in the cell's pressure times its volume, over the bulk modulus for an even scaling of the perfect crystal. A free crystal's can differ much where the crystal is anisotropic or its atoms shift under pressure, and a small one even in sign. The strain energy is roughly what the even swelling would release, and hasn't been taken off.", "known_errors": "The main method was set against measurements of B, C, N or O in metals, few of which are the metals of chips: 4 heats of solution were off by 35% on average (0.32 eV, at worst 0.76, and 1 too high), and their changes between hosts by 29%, with the right sign in 3 of the 3 large ones; 3 heats of solution under −2 eV were off by 3% on average (0.18 eV, at worst 0.25, and 2 too high), and their changes between hosts by 15%, with the right sign in 2 of the 2 large ones; 3 solubilities were off by 1.6 decades on average (at worst 1.6, and 1 too high). That missed our marks for the heats of solution. Any other quantity here is unchecked. In tests, a still finer mesh moved solution and binding energies by up to 0.07 eV (6%) in eight cases, harder datasets at 600 eV by up to 0.04 eV (1%) in six, and a self-consistent density moved five solution energies by up to 0.03 eV (1%). Seventeen metals' vacancies were within 3% of a second program's. The fine mesh's own correction can be 0.6 eV (20 to 60%), so the other methods, which borrow it, aren't wholly independent. The cell's size wasn't tested. Relaxation volumes come from the coarse mesh, and were up to 12% off for five interstitials, and probably about 20% for copper's vacancy, though one doubtful test gave 50%.", "host": {"name": "Ni", "structure": "face-centred cubic", "space_group": "Fm-3m (225)", "RPBE lattice constants, Å": [3.554, 3.554, 3.554], "RPBE bulk modulus, under a uniform stretch with no relaxation, GPa": 175, "supercell": "108 sites, about 10 Å or more from their images", "moment, μB per atom": {"RPBE": 0.66, "r²SCAN": 0.73, "PBEsol": 0.61}}, "forms": {"as an interstitial": {"solution energy, eV": {"from O₂ gas": {"static": {"RPBE": 0.86, "r²SCAN": 0.65, "PBEsol": 0.47}, "with zero-point energies": {"RPBE": 0.89, "r²SCAN": 0.68, "PBEsol": 0.5}}, "from H₂O, leaving H₂": {"static": {"RPBE": 3.23, "r²SCAN": 3.14, "PBEsol": 3.11}, "with zero-point energies": {"RPBE": 3.01, "r²SCAN": 2.91, "PBEsol": 2.89}}}, "agreement": "RPBE, r²SCAN and PBEsol put the static solution energy from O₂ gas from 0.47 to 0.86 eV, a spread of 45% of RPBE's value.", "log₁₀ of the solubility in this form": {"under O₂": {"100 °C": {"RPBE": -16.5, "r²SCAN": -13.6, "PBEsol": -11.2}, "400 °C": {"RPBE": -11.2, "r²SCAN": -9.6, "PBEsol": -8.3}, "800 °C": {"RPBE": -8.7, "r²SCAN": -7.7, "PBEsol": -6.8}}, "under H₂O and H₂": {"100 °C": {"RPBE": -43.3, "r²SCAN": -41.9, "PBEsol": -41.5}, "400 °C": {"RPBE": -24.9, "r²SCAN": -24.1, "PBEsol": -23.9}, "800 °C": {"RPBE": -16.2, "r²SCAN": -15.7, "PBEsol": -15.6}}}, "RPBE's lowest form": {"form": "The guest lies 1.78 Å from the nearest site, which is one of Ni.", "guest's nearest atoms' distances, Å": {"Ni": [1.92, 1.92, 1.92, 1.92, 1.92, 1.92]}, "guest's Bader charge, e": -1.03, "guest's Bader volume, Å³": 7.5, "guest's moment, μB": 0.16, "change in the cell's moment, μB": -0.5, "quanta of the guest's vibrations, meV": [51, 51, 51], "relaxation volume, Å³": 10.5, "strain energy of the fixed cell, eV": 0.05, "atoms around the guest (x y z from it, Å)": "Ni 0.00 0.00 -1.92; Ni 0.00 0.00 1.92; Ni -1.92 0.00 0.00; Ni 1.92 0.00 0.00; Ni 0.00 -1.92 0.00; Ni 0.00 1.92 0.00; Ni -1.81 -1.81 -1.81; Ni -1.81 1.81 -1.81; Ni 1.81 -1.81 -1.81; Ni 1.81 1.81 -1.81; Ni -1.81 -1.81 1.81; Ni -1.81 1.81 1.81; Ni 1.81 -1.81 1.81; Ni 1.81 1.81 1.81"}}, "at a vacancy": {"lone vacancy's formation energy, eV": {"RPBE": 1.36, "r²SCAN": 1.52, "PBEsol": 1.6}, "solution energy, with the making of the vacancy, eV": {"from O₂ gas": {"static": {"RPBE": 1.02, "r²SCAN": 0.68, "PBEsol": 0.77}, "with zero-point energies": {"RPBE": 1.02, "r²SCAN": 0.69, "PBEsol": 0.78}}, "from H₂O, leaving H₂": {"static": {"RPBE": 3.38, "r²SCAN": 3.17, "PBEsol": 3.41}, "with zero-point energies": {"RPBE": 3.14, "r²SCAN": 2.92, "PBEsol": 3.17}}}, "binding energy, eV": {"static": {"RPBE": 1.2, "r²SCAN": 1.49, "PBEsol": 1.29}, "with zero-point energies": {"RPBE": 1.23, "r²SCAN": 1.51, "PBEsol": 1.32}}, "agreement": "RPBE, r²SCAN and PBEsol put the static binding energy from 1.20 to 1.49 eV, a spread of 24% of RPBE's value.", "log₁₀ of the vacancies per host atom that would trap half of the guests": {"100 °C": {"RPBE": -17.6, "r²SCAN": -21.4, "PBEsol": -18.8}, "400 °C": {"RPBE": -10.3, "r²SCAN": -12.4, "PBEsol": -11.0}, "800 °C": {"RPBE": -6.9, "r²SCAN": -8.2, "PBEsol": -7.3}}, "log₁₀ of the solubility in this form, with vacancies in equilibrium": {"under O₂": {"100 °C": {"RPBE": -17.3, "r²SCAN": -12.7, "PBEsol": -14.0}, "400 °C": {"RPBE": -11.1, "r²SCAN": -8.6, "PBEsol": -9.3}, "800 °C": {"RPBE": -8.1, "r²SCAN": -6.6, "PBEsol": -7.0}}, "under H₂O and H₂": {"100 °C": {"RPBE": -44.0, "r²SCAN": -41.0, "PBEsol": -44.3}, "400 °C": {"RPBE": -24.8, "r²SCAN": -23.1, "PBEsol": -24.9}, "800 °C": {"RPBE": -15.7, "r²SCAN": -14.6, "PBEsol": -15.8}}}, "in RPBE": {"form": "The guest lies 0.95 Å from the nearest site, which is one of Ni. Site with no atom of its own within 0.7 Å: Ni (1.0 Å from the guest).", "guest's nearest atoms' distances, Å": {"Ni": [1.97, 1.97, 1.97, 1.97]}, "guest's Bader charge, e": -0.91, "guest's Bader volume, Å³": 9.5, "guest's moment, μB": 0.17, "change in the cell's moment, μB": -0.3, "quanta of the guest's vibrations, meV": [33, 37, 37], "relaxation volume, Å³": 1.3, "strain energy of the fixed cell, eV": 0.0, "atoms around the guest (x y z from it, Å)": "Ni -0.83 -1.79 0.00; Ni -0.83 1.79 0.00; Ni -0.83 0.00 -1.79; Ni -0.83 0.00 1.79; Ni -2.68 0.00 0.00; Ni 0.98 -1.80 -1.80; Ni 0.98 1.80 -1.80; Ni 0.98 -1.80 1.80; Ni 0.98 1.80 1.80; Ni 2.73 -1.77 0.00; Ni 2.73 1.77 0.00; Ni 2.73 0.00 -1.77; Ni 2.73 0.00 1.77"}}}, "run_times": ["a perfect crystal, relaxed in r²SCAN in VASP, 2 runs (1 atoms): 64 to 125 s each on 32 vCPUs (AMD EPYC).", "a perfect crystal, relaxed in PBEsol in VASP, 2 runs (1 atoms): 43 to 77 s each on 32 vCPUs (AMD EPYC, Intel Xeon).", "a perfect crystal, relaxed in RPBE in VASP, 3 runs (1 atoms): 54 to 93 s each on 32 vCPUs (AMD EPYC).", "a reference gas, relaxed in r²SCAN in VASP, with its vibrations, 3 runs (2 to 3 atoms): 197 to 478 s each on 16 vCPUs (AMD EPYC).", "a reference gas, relaxed in PBEsol in VASP, with its vibrations, 3 runs (2 to 3 atoms): 195 to 297 s each on 16 vCPUs (AMD EPYC, Intel Xeon).", "a reference gas, relaxed in RPBE in VASP, with its vibrations, 3 runs (2 to 3 atoms): 90 to 297 s each on 16 vCPUs (AMD EPYC, Intel Xeon).", "single points in RPBE in VASP, with Bader charges by critic2, and RPBE's levels on the fine mesh, 5 runs (107 to 109 atoms): 2,336 to 5,274 s each on 32 vCPUs (AMD EPYC, Intel Xeon).", "a r²SCAN single point in VASP, on the coarse mesh, 5 runs (107 to 109 atoms): 4,050 to 7,256 s each on 16 vCPUs (AMD EPYC, Intel Xeon).", "a PBEsol single point in VASP, on the coarse mesh, 5 runs (107 to 109 atoms): 1,425 to 2,406 s each on 16 vCPUs (AMD EPYC, Intel Xeon).", "a search for forms and paths with the learned potential PET-MAD-S 1.6, which only proposes structures (109 atoms): 1,786 s on 8 vCPUs (AMD EPYC).", "a search for forms and paths with the learned potential PET-OMAD-S 1.0, which only proposes structures (109 atoms): 545 s on 8 vCPUs (AMD EPYC).", "the choice of the next runs, with any further paths from the learned potential PET-MAD-S 1.6, 3 runs: 2 to 3 s each on 4 vCPUs (AMD EPYC, Intel Xeon).", "a RPBE single point in VASP, to screen a proposed structure, 10 runs (108 to 109 atoms): 1,202 to 1,813 s each on 16 vCPUs (AMD EPYC, Intel Xeon).", "a RPBE relaxation in VASP, with the guest's force constants, 5 runs (108 to 109 atoms): 2,380 to 7,588 s each on 32 vCPUs (AMD EPYC, Intel Xeon).", "a RPBE search for a saddle in VASP, with the guest's force constants and a descent to its ends (109 atoms): 7,562 s on 32 vCPUs (AMD EPYC).", "a search for single sites' forms with the learned potential PET-MAD-S 1.6, which only proposes structures (107 atoms): 148 s on 4 vCPUs (AMD EPYC).", "a search for single sites' forms with the learned potential PET-OMat-S 1.0, which only proposes structures (107 atoms): 85 s on 4 vCPUs (AMD EPYC).", "a RPBE relaxation in VASP (107 atoms): 1,691 s on 32 vCPUs (AMD EPYC).", "a search for the guest's forms at a vacancy with the learned potential PET-MAD-S 1.6, which only proposes structures (108 atoms): 310 s on 8 vCPUs (AMD EPYC).", "a search for the guest's forms at a vacancy with the learned potential PET-OMAD-S 1.0, which only proposes structures (108 atoms): 349 s on 8 vCPUs (AMD EPYC)."]}